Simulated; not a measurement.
{"material": "Cmcm Sr₃Sn₂O₇(100) on Fd-3m Ge(100)", "family": "junctions of semiconductors and insulators", "design": {"substrate": "Ge", "film": "Sr3Sn2O7", "fit": 1}, "method": "One abrupt interface between two stoichiometric slabs in vacuum, at 0 K, with the film strained to the substrate. Indices are on the axes of each space group's standard setting. Each crystal was relaxed beforehand in r²SCAN+rVV10 in VASP. The learned potential PET-MAD ranked its faces and endings, and with D3 chose the arrangement, and but for magnetic metals and some other magnets set the film's thinning and inner displacements and each slab's far face, which DFT holds as they are. r²SCAN+rVV10 in our DFT code (PAW, 480 eV, dipole correction) relaxed up to 6 Å on each side of the interface, and the same atoms of each slab alone, for up to three pairs of endings. The values are those of the pair with the highest work of separation less the cost of its two cuts, which is the potential's less what the bare slabs gain in DFT. Band edges are those of the unstrained bulk crystals in HSE06, plus any spin–orbit shift from r²SCAN in VASP, lined up by the atoms' potentials in each slab's middle, and followed to the interface along any field there.", "check_against_measurements": {"summary": "The valence offsets were compared with published measurements on 103 pairs, whatever face was measured, and the conduction offsets on 40, many of them derived from measured gaps. They were 0.91 and 0.93 eV off (root mean square). Half of the valence offsets were within 0.38 eV, but 19 missed by over 1 eV, and the worst by 3.9 eV. Sorted afterwards, those with a face that is said to be made neutral by a partly filled plane, or with a warning of a field, did no better than predicting no change, and those with a gap of over 6 eV were about 1.2 eV off. The work and the dipole are unchecked. About a fifth of the library was added after this comparison: most of its magnets, ordered alloys and semimetals, every crystal of over 24 atoms, and those with Pr, Nd or a noble gas.", "properties": {"valence offset": {"bar": "missed, with a mean error in a change of 0.92 eV, against a bar of 0.35 and 1.76 for predicting no change", "least_change_taken_as_resolved": "0.95 eV"}, "conduction offset": {"bar": "missed, with a mean error in a change of 0.70 eV, against a bar of 0.35 and 1.42 for predicting no change", "least_change_taken_as_resolved": "0.95 eV"}}}, "known_limit": "Our DFT code often warns that a k-mesh, which is shifted off Γ, lacks the crystal's symmetry. For 107 bulk crystals with that warning, the HSE06 gaps were within 0.1 eV of VASP's. Its effect on the slabs is untested.", "warnings": ["Nothing tests how far the two crystals would react in time, or whether this interface could be grown. Other faces, endings or oxygen contents can give very different values."], "caution": "Some of these results are doubtful; see the notes after them.", "substrate": {"formula": "Ge", "space_group": "Fd-3m", "lattice_lengths_A": [5.658, 5.658, 5.658], "face": "(100)", "cells_in_the_ending": 1, "outer_planes_before_relaxing": "Ge, Ge at 1.4 Å, Ge at 2.8 Å", "hse06_gap_eV": 0.67, "r2scan_rvv10_gap_without_spin_orbit_coupling_eV": 0.44, "spin_orbit_coupling_included": true, "bare_ionisation_energy_eV": 4.52, "bare_electron_affinity_eV": 3.85}, "film": {"formula": "Sr3Sn2O7", "space_group": "Cmcm", "lattice_lengths_A": [20.533, 5.791, 5.709], "face": "(100)", "cells_in_the_ending": 1, "outer_planes_before_relaxing": "Sr₂O₂, Sn₂O₂ at 1.9 Å, O₂ at 2.3 Å", "on_the_relaxed_bare_face": "each element's outermost atom lies at a depth of 0.0 Å for O, 0.2 Å for Sr and 2.0 Å for Sn", "note": "The lattice lengths are the unstrained crystal's, and the bare levels the strained film's.", "hse06_gap_eV": 4.13, "r2scan_rvv10_gap_without_spin_orbit_coupling_eV": 3.16, "spin_orbit_coupling_included": true, "bare_ionisation_energy_eV": 5.2, "bare_electron_affinity_eV": 1.07}, "fit": "1 cell of Sr₃Sn₂O₇(100) on 2 of Ge(100), with [010] along [001], in 32.0 Å² and 84 atoms; the film is strained by −0.9% and −2.3% in the plane and +1.5% along its normal", "values": {"valence_offset_eV": -4.27, "conduction_offset_eV": -0.81, "work_of_separation_J_per_m2": 0.97, "shortest_distance_across_A": 2.01, "interface_dipole_eV": -3.59, "alignment": "a broken gap (type III), with the lower conduction edge in Sr₃Sn₂O₇ and the higher valence edge in Ge"}, "standard_errors": {"valence_offset_eV": 0.2, "conduction_offset_eV": 0.2, "interface_dipole_eV": 0.2}, "definitions": {"valence_offset_eV": "The film's valence edge less the substrate's.", "conduction_offset_eV": "The film's conduction edge less the substrate's.", "work_of_separation_J_per_m2": "The energy to part the interface into two relaxed slabs, with the film still strained.", "shortest_distance_across_A": "The shortest distance between an atom of the substrate and one of the film.", "interface_dipole_eV": "How far joining raises the film's levels against the substrate's, from where a common vacuum level puts them.", "standard_errors": "Rough allowances for tied endings, a field in a slab, charge in r²SCAN's bands or a semimetal's gap on the k-mesh. They aren't statistical, and leave out the method's own error."}, "search": ["the learned potential PET-MAD, with D3's dispersion, relaxed 32 placings, and has a work of separation of 1.16 J/m² for this one", "Ge ends, before relaxing and in one cell of its face, in Ge, Ge at 1.4 Å, Ge at 2.8 Å", "Sr₃Sn₂O₇ ends, before relaxing and in one cell of its face, in Sr₂O₂, Sn₂O₂ at 1.9 Å, O₂ at 2.3 Å", "the far face of Ge, away from the interface, is capped with hydrogen, which the count of atoms includes"], "other_endings": [], "bonding": "shortest distance across 2.01 Å (O–Ge, the film's atom first); contacts within 1.17 times their covalent radii and 0.7 Å of both atoms' shortest: O–Ge 6.2 per nm² at 2.01 Å, Sr–Ge 6.2 per nm² at 3.40–3.45 Å", "structure": {"cell_A": [[4.001, 4.001, 0.0], [-4.001, 4.001, 0.0], [0.0, 0.0, 56.0]], "symbols": "Ge Ge Ge Ge Ge Ge Ge Ge Ge Ge Ge Ge Ge Ge Ge Ge H H Ge Ge Ge Ge Ge Ge Ge Ge Ge Ge Ge Ge Ge Ge Ge Ge H H O O Sr Sr O O Sn Sn O O Sr Sr O O O O Sn Sn O O Sr Sr O O O O Sr Sr O O Sn Sn O O Sr Sr O O O O Sn Sn O O Sr Sr O O", "substrate_atoms": 36, "positions_from_the_learned_potential_A": [[0.01, 2.01, 7.76], [0.0, 0.01, 9.14], [-2.0, 4.01, 10.55], [2.0, 2.0, 11.97], [-0.0, 2.0, 13.39], [-0.0, 4.0, 14.8], [2.0, 4.0, 16.21], [-2.0, 6.0, 17.63], [0.0, 2.0, 19.04], [0.0, 0.0, 20.46], [-2.0, 4.0, 21.87], [-2.0, 6.0, 23.29], [-0.0, 1.99, 24.7], [-3.95, 4.0, 26.15], [-1.94, 4.03, 27.61], [1.24, 2.04, 28.87], [1.19, 2.02, 6.82], [-1.19, 2.01, 6.82], [0.01, 6.01, 7.76], [0.0, 4.01, 9.14], [2.0, 4.01, 10.55], [-2.0, 2.0, 11.97], [-0.0, 6.0, 13.39], [-0.0, 8.0, 14.8], [-2.0, 4.0, 16.21], [-2.0, 2.0, 17.63], [0.0, 6.0, 19.04], [-0.0, 4.0, 20.46], [2.0, 4.0, 21.87], [2.0, 6.0, 23.29], [0.0, 6.01, 24.71], [0.03, 3.99, 26.11], [2.02, 4.0, 27.55], [1.13, 5.99, 28.75], [1.19, 6.02, 6.82], [-1.19, 6.01, 6.82], [-0.02, 0.15, 49.18], [-0.43, 3.7, 49.18], [1.72, 1.88, 48.99], [1.83, 5.98, 48.99], [-0.23, 5.93, 47.43], [1.78, 3.93, 47.41], [3.77, 3.92, 47.16], [-0.22, 3.93, 47.16], [-2.22, 3.92, 46.85], [-0.22, 1.93, 46.84], [1.8, 5.95, 45.11], [1.75, 1.9, 45.11], [0.03, 4.2, 45.12], [3.52, 3.66, 45.12], [-2.22, 3.93, 43.38], [-0.22, 1.93, 43.39], [-0.22, 3.93, 43.08], [3.78, 3.92, 43.08], [-0.22, 5.93, 42.83], [1.78, 3.92, 42.84], [1.81, 5.95, 41.22], [1.75, 1.9, 41.22], [-0.42, 3.72, 41.03], [-0.02, 0.13, 41.03], [1.97, 2.13, 38.81], [1.58, 5.72, 38.81], [3.75, 3.9, 38.62], [-0.2, 3.95, 38.62], [-2.22, 3.93, 37.01], [-0.22, 1.92, 37.0], [1.78, 1.92, 36.75], [1.78, 5.93, 36.75], [-0.22, 5.93, 36.46], [1.78, 3.93, 36.45], [-0.17, 3.91, 34.76], [3.79, 3.88, 34.77], [-2.02, 2.22, 34.69], [1.51, 1.7, 34.69], [-0.24, 5.58, 32.86], [2.12, 3.94, 32.86], [1.76, 5.96, 32.68], [1.75, 1.94, 32.68], [-2.56, 3.94, 32.34], [-0.23, 2.27, 32.4], [-0.43, 4.04, 30.7], [3.59, 4.05, 30.68], [1.71, 5.69, 30.59], [-1.88, 6.09, 30.59]], "relaxed_positions_A": [[0.01, 2.01, 7.76], [0.0, 0.01, 9.14], [-2.0, 4.01, 10.55], [2.0, 2.0, 11.97], [0.0, 2.0, 13.39], [0.0, 4.0, 14.8], [2.0, 4.0, 16.21], [-2.0, 6.0, 17.63], [0.0, 2.0, 19.04], [0.0, 0.0, 20.46], [-2.0, 4.0, 21.87], [-2.0, 6.0, 23.29], [-0.0, 1.99, 24.7], [-3.96, 4.0, 26.13], [-1.95, 4.02, 27.6], [1.19, 2.04, 28.82], [1.19, 2.02, 6.82], [-1.19, 2.01, 6.82], [0.01, 6.01, 7.76], [0.0, 4.01, 9.14], [2.0, 4.01, 10.55], [-2.0, 2.0, 11.97], [0.0, 6.0, 13.39], [0.0, 8.0, 14.8], [-2.0, 4.0, 16.21], [-2.0, 2.0, 17.63], [0.0, 6.0, 19.04], [0.0, 4.0, 20.46], [2.0, 4.0, 21.87], [2.0, 6.0, 23.29], [0.0, 6.0, 24.7], [0.02, 3.99, 26.11], [2.04, 4.0, 27.54], [1.11, 5.98, 28.72], [1.19, 6.02, 6.82], [-1.19, 6.01, 6.82], [-0.0, 0.14, 49.16], [-0.42, 3.7, 49.16], [1.73, 1.88, 48.97], [1.84, 5.97, 48.97], [-0.22, 5.92, 47.41], [1.79, 3.93, 47.39], [3.79, 3.92, 47.14], [-0.21, 3.93, 47.14], [-2.21, 3.92, 46.83], [-0.2, 1.92, 46.81], [1.81, 5.95, 45.09], [1.77, 1.9, 45.09], [0.05, 4.19, 45.1], [3.53, 3.65, 45.1], [-2.21, 3.93, 43.36], [-0.21, 1.92, 43.37], [-0.21, 3.93, 43.06], [3.79, 3.92, 43.06], [-0.2, 5.92, 42.81], [1.79, 3.92, 42.81], [1.82, 5.94, 41.2], [1.77, 1.9, 41.2], [-0.41, 3.72, 41.01], [-0.01, 0.13, 41.01], [1.99, 2.13, 38.79], [1.6, 5.72, 38.79], [3.77, 3.9, 38.6], [-0.18, 3.94, 38.6], [-2.21, 3.92, 36.99], [-0.21, 1.92, 36.98], [1.79, 1.92, 36.73], [1.79, 5.93, 36.73], [-0.21, 5.93, 36.44], [1.79, 3.92, 36.43], [-0.15, 3.9, 34.69], [3.82, 3.86, 34.69], [-2.02, 2.22, 34.69], [1.53, 1.71, 34.69], [-0.24, 5.6, 32.87], [2.12, 3.95, 32.89], [1.76, 5.96, 32.66], [1.75, 1.95, 32.66], [-2.61, 3.95, 32.39], [-0.23, 2.34, 32.47], [-0.45, 4.04, 30.65], [3.58, 4.03, 30.63], [1.74, 5.72, 30.61], [-1.91, 6.08, 30.62]], "largest_force_eV_per_A": 0.022}, "notes_on_the_results": {"warnings": ["In r²SCAN's narrower gaps the two crystals' bands overlap, so charge that passes between them may make the offsets too small."]}, "run_times": ["structure search with the learned potential PET-MAD and D3 (84 atoms): 179 s on 16 vCPUs (AMD EPYC).", "r²SCAN+rVV10 potentials and edges of a bulk crystal in our DFT code, 2 runs (2 to 24 atoms): 3 to 11 s each on 16 vCPUs (AMD EPYC).", "HSE06 band edges of a bulk crystal in our DFT code (2 atoms): 4 s on 16 vCPUs (AMD EPYC).", "HSE06 band edges of a bulk crystal in our DFT code (24 atoms): 8 s on 60 vCPUs (AMD EPYC).", "r²SCAN+rVV10 relaxation of a slab in our DFT code, 3 runs (36 to 84 atoms): 28 to 309 s each on 16 vCPUs (AMD EPYC).", "r²SCAN+rVV10 single point of a slab in our DFT code, 3 runs (36 to 84 atoms): 27 to 115 s each on 16 vCPUs (AMD EPYC)."]}